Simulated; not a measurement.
{"series": "Pairs of an interstitial H with a defect on a site of Si in 4H-SiC, at the charge +2", "what_changes": "the partner", "about": "These values are gathered from the members' own records, and the series may have further members that aren't given here. A pair of members is compared in the methods that have both. The methods disagree on it if two put it in opposite orders, each by more than any stated margin, and it's otherwise too close to tell if one is within that margin. Signs are counted likewise. A percentage is null where the mean size is within the margin. Agreement between methods doesn't show that they're right.", "quantities": [{"quantity": "the relaxation volume with the Fermi level tied to the conduction band's edge, in Å³", "methods_and_checks": ["Plane-wave PAW DFT, from supercells' stresses, with each method on its own lattice. Against measurements, and as a share of their mean size, HSE06 missed the volumes of 12 dopants in Si, Ge, GaAs and diamond by 20% on average, the pressure shifts of 16 levels in Si, Ge, GaAs and InP by 19%, and the traceless dipoles of 6 defects in Si and diamond by 26%, with every clear sign right. Most of those levels' shifts are largely the band's own. No other host was checked, and so no oxide or nitride."], "members": [{"member": "As on a site of Si", "note": "In the search this pair lay above its separated parts at every Fermi level, so it isn't bound, and would last only while they can't move.", "HSE06": 4.8, "DD-r²SCAN": 5.1, "r²SCAN": 5.3}, {"member": "P on a site of Si", "note": "In the search this pair lay above its separated parts at every Fermi level, so it isn't bound, and would last only while they can't move.", "HSE06": 0.3, "DD-r²SCAN": 0.7, "r²SCAN": 0.8}, {"member": "vanadium on a site of Si", "HSE06": 7.3, "DD-r²SCAN": 7.6, "r²SCAN": 7.7}], "agreement": {"margin": 0.7, "all methods": {"on_each_member's_sign": {"agree": 2, "disagree": 0, "too_close_to_tell": 1}, "on_each_pair's_order": {"agree": 3, "disagree": 0}}, "DD-r²SCAN against HSE06": {"on_each_member's_sign": {"agree": 2, "disagree": 0, "too_close_to_tell": 1}, "on_each_pair's_order": {"agree": 3, "disagree": 0}, "mean_difference": 0.333, "mean_absolute_difference_as_percent_of_the_mean_size": 8.1, "mean_absolute_difference_in_changes_between_members_as_percent_of_their_mean_size": 1.4}, "r²SCAN against HSE06": {"on_each_member's_sign": {"agree": 2, "disagree": 0, "too_close_to_tell": 1}, "on_each_pair's_order": {"agree": 3, "disagree": 0}, "mean_difference": 0.467, "mean_absolute_difference_as_percent_of_the_mean_size": 11.3, "mean_absolute_difference_in_changes_between_members_as_percent_of_their_mean_size": 1.4}}}]}